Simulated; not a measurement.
{"formula": "CsMnN2", "space_group": "Cmce", "property": "altermagnetism and spin splitting", "method": {"name": "r²SCAN", "program": "dft", "known_error": "Its classing of a given order agreed with a second analysis for all 137 antiferromagnets in our tests, so it is as sure as the calculated order and structure."}, "notes": ["In the calculated order, spins are opposed in all of the Mn–Mn pairs at 2.43 Å and in none at 3.40 Å. The real crystal's pattern can be another.", "The remaining notes are on the crystal's structure and ground state.", "r²SCAN can give a metal moments that are too large, or that the real one lacks, and can choose the wrong order."], "caution": "The crystal's structure or ground state is in some doubt; see the notes after the results.", "structure": {"cell": {"a": 5.787, "b": 13.011, "c": 8.056}, "sites": [["Cs", "8f", 0, 0.1638, 0.062], ["Mn", "8f", 0, 0.0363, 0.639], ["N", "8e", 0.25, 0.4343, 0.25], ["N", "8f", 0, 0.0913, 0.436]], "relaxed_in": "r²SCAN", "starting_structure": "a guess, made by putting other elements into another crystal's structure, and relaxing or resizing it with learned potentials"}, "values": {"is_altermagnet": false, "largest_spin_moment_within_a_sphere_μB": 1.1}, "ground_state": {"method": "r²SCAN", "program": "dft", "energy_above_hull_meV_per_atom": 38, "magnetic_order": "antiferromagnetic"}, "notes_on_the_results": {"notes": ["It isn't an altermagnet, since an inversion takes one spin's atoms to the other's, which makes the two spins' bands the same at every k-point. None of the orders that were searched is one.", "The remaining notes are on the crystal's structure and ground state.", "Without a U, r²SCAN may turn an insulating nitride with moments into a metal: in our tests HSE06 opened a gap of over 0.3 eV in 12 of 40 such metals."]}}